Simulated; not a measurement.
{"formula": "InAsO4", "space_group": "Pnma", "property": "Bader charges", "method": {"name": "r²SCAN, with Bader's analysis of the density", "program": "our DFT code", "known_error": "In our tests on over 100 crystals, our DFT code's and VASP's mean charges of an element differed by 0.01 e in the median, and by about 0.3 e at most, in perchlorates, where our DFT code's match a calculation with all the electrons."}, "notes": ["A Bader charge is not an oxidation state: in a salt it's usually smaller, and in an alloy it also counts how the atoms share the space.", "Our own script averages the atoms' charges, and gives any maximum of the density on a bond between two like atoms of a non-metal or metalloid to those atoms.", "The remaining notes are on the crystal's structure and ground state.", "The gap in r²SCAN is typically 20 to 30% too narrow, by our tests."], "values": {"mean_charges_e": {"In": 2.07, "As": 2.86, "O": -1.23}, "mean_basin_volumes_Å3": {"In": 11.9, "As": 7.7, "O": 15.2}}, "structure": {"cell": {"a": 9.323, "b": 6.962, "c": 4.95}, "sites": [["In", "4a", 0, 0, 0], ["As", "4c", 0.1797, 0.25, 0.4796], ["O", "4c", 0.1193, 0.25, 0.8051], ["O", "4c", 0.3628, 0.25, 0.44], ["O", "8d", 0.1269, 0.0441, 0.3382]], "relaxed_in": "r²SCAN", "starting_structure": "a guess, made by putting other elements into another crystal's structure, and relaxing or resizing it with learned potentials"}, "ground_state": {"method": "r²SCAN", "program": "our DFT code", "energy_above_hull_meV_per_atom": 7, "magnetic_order": "none"}, "notes_on_the_results": {"notes": ["The remaining notes are on the crystal's structure and ground state.", "The crystal lies 7 meV per atom above another structure of this formula, one from our own calculations in space group Pbcn."]}, "run_times": {"this_property": ["Our DFT code, r²SCAN single point with Bader charges (24 atoms, 120 k-points): 29 s on 4 vCPUs (AMD EPYC)."]}}